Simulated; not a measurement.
{"property": "segregation of a dopant, solute or vacancy to a planar fault", "host": "Si", "host_structure": "diamond-cubic", "fault": "intrinsic stacking fault on (1 1 1)", "guest": "Al on a site of Si, neutral, with its carrier, as in a heavily doped crystal", "series": ["Guests on sites of Si at the intrinsic stacking fault on (1 1 1) in diamond-cubic Si"], "definition": "A segregation energy is that of the cell with the guest at a site, less that with it at the reference, 12.2 Å from the fault's middle. A negative one means that the fault binds the guest. The record is for this charge alone, which needn't be the stable one. The dopant's carrier stays in the cell, at 2.6×10²⁰ per cm³, so a shallow one stands for a heavily doped crystal, and not for a lone neutral dopant.", "method": "r²SCAN in VASP 6.6.1, with plane waves and PAW, in a fixed periodic cell of 192 sites, in which the faults lie 25 Å apart and the guest 13.3 Å from its images. The learned potential PET-MAD, which knows no charge, relaxed 24 starts, with the guest or its neighbours pushed off each site. r²SCAN relaxed every atom, from each ideal site, shaken and without symmetry. It took the PAW files Si and Al, and our own optimiser moved the atoms. Any Bader charges are critic2's, on VASP's grid, and any moments are within the PAW spheres. The plane waves had a cutoff of 350 eV, with Gaussian smearing of 0.05 eV, and energies are taken to zero width. It was relaxed on 3×3×1 k-points, and its energy is on 5×5×2. Each final structure was run with and without spin, on the coarser mesh, unless it had closed shells and a gap of over 0.4 eV, and the lower state kept. HSE06 and PBEsol repeated the main sites as single points on r²SCAN's structures, at 350 and 350 eV. The structures were scaled by 0.999 for PBEsol, which brings the pure host to that functional's own volume. HSE06 began from r²SCAN's spin, at the one k-point (¼, ¼, ¼) and with a coarser grid for the orbitals, and its energies add r²SCAN's change from those to its own mesh and grid. There is no spin–orbit coupling, and no vibration or temperature. Neighbours are listed out to 2.87 Å, or to 1.22 times the nearest one's distance if that is more. The clean fault's and the perfect crystal's values are from smaller cells, with their own meshes and cutoffs.", "known_errors": "No segregation energy has been checked against a measurement. Wider or longer cells moved ten guests' energies by 0.003 eV (3%) on average, and at most by 0.019. A search with about three times the starts, and harder shakes, changed one of 32 cases drawn at random by over 0.01 eV: an interstitial H, by 0.08. None of those guests had a lone pair. Any checks and tests that are quoted were made in another program, our DFT code, on like cells. On 33 cases in semiconductors, the two programs' segregation energies differed on average by 0.005 eV (2%) in r²SCAN and 0.004 (2%) in HSE06, and at most by 0.04 of 1.5 eV.", "doubts": ["Some of these results are doubtful; see the notes after them."], "segregation_energy_on_the_site_nearest_the_fault's_middle_eV": {"r2SCAN": -0.136, "HSE06": -0.144, "PBEsol": -0.126}, "agreement": "The methods agree on the sign. They span 0.018, or 13% of their mean size.", "sites": [{"height_ang": -0.4, "segregation_energy_eV": {"r2SCAN": -0.136, "HSE06": -0.144, "PBEsol": -0.126}, "r2SCAN": {"without_the_guest": {"stacking": "hexagonal", "neighbours_ang": "3 Si at 2.358, 1 Si at 2.372"}, "neighbours_ang": "1 Si at 2.423, 3 Si at 2.430", "move_off_the_site_ang": 0.01, "bader_charge_e": 1.9, "segregation_on_the_coarser_mesh_eV": -0.12}}, {"height_ang": -2.77, "segregation_energy_eV": {"r2SCAN": -0.096, "HSE06": -0.102, "PBEsol": -0.09}, "r2SCAN": {"without_the_guest": {"stacking": "hexagonal", "neighbours_ang": "3 Si at 2.357, 1 Si at 2.372"}, "neighbours_ang": "4 Si at 2.422", "move_off_the_site_ang": 0.01, "bader_charge_e": 1.9, "segregation_on_the_coarser_mesh_eV": -0.075}}, {"height_ang": -3.56, "segregation_energy_eV": {"r2SCAN": -0.081}, "r2SCAN": {"without_the_guest": {"stacking": "cubic", "neighbours_ang": "4 Si at 2.356"}, "neighbours_ang": "1 Si at 2.409, 3 Si at 2.426", "move_off_the_site_ang": 0.01, "bader_charge_e": 1.9, "segregation_on_the_coarser_mesh_eV": -0.06}}, {"height_ang": -5.91, "segregation_energy_eV": {"r2SCAN": -0.024}, "r2SCAN": {"without_the_guest": {"stacking": "cubic", "neighbours_ang": "4 Si at 2.355"}, "neighbours_ang": "1 Si at 2.409, 3 Si at 2.417", "move_off_the_site_ang": 0.01, "bader_charge_e": 1.9, "segregation_on_the_coarser_mesh_eV": -0.008}}, {"height_ang": -9.84, "segregation_energy_eV": {"r2SCAN": -0.005}, "r2SCAN": {"without_the_guest": {"stacking": "cubic", "neighbours_ang": "4 Si at 2.355"}, "neighbours_ang": "1 Si at 2.411, 3 Si at 2.418", "move_off_the_site_ang": 0.01, "bader_charge_e": 1.9, "segregation_on_the_coarser_mesh_eV": 0.0}}, {"height_ang": -12.19, "role": "the reference", "stands_at_eV": 0.0, "r2SCAN": {"without_the_guest": {"stacking": "cubic", "neighbours_ang": "4 Si at 2.355"}, "neighbours_ang": "1 Si at 2.411, 3 Si at 2.418", "move_off_the_site_ang": 0.0, "bader_charge_e": 1.9}}], "relaxation_volume_at_the_reference_from_the_cell's_pressure_r2SCAN_ang3": 5.2, "clean_fault_r2SCAN": {"energy_mJ_per_m2": 55.2, "expansion_along_the_normal_ang": 0.042, "volume_for_each_site_ang3": 20.16}, "perfect_crystal_r2SCAN": {"space_group": "Fd-3m (227)", "unstrained_cell_to_which_the_indices_refer": {"a_ang": 5.44, "b_ang": 5.44, "c_ang": 5.44, "alpha": 90.0, "beta": 90.0, "gamma": 90.0}, "bulk_modulus_at_fixed_shape_and_sites_GPa": 98, "unstrained_gap_on_its_own_denser_mesh_eV": 0.78}, "structures_r2SCAN": {"about": "The atoms are those nearest the guest, in Å from it, with z along the fault's normal.", "cell_ang": [[11.54, -6.663, 0.0], [0.0, 13.325, 0.0], [0.0, 0.0, 25.168]], "at_a_height_of_-0.4_ang": ["Al 0.000 0.000 0.000", "Si -0.001 0.000 -2.423", "Si -0.001 -2.282 0.834", "Si 1.975 1.142 0.835", "Si -1.977 1.141 0.835", "Si 3.859 0.014 0.015", "Si 1.917 -3.350 0.015", "Si 1.942 3.337 0.015", "Si -1.919 -3.350 0.015", "Si -3.861 0.014 0.015", "Si -1.943 3.336 0.016", "Si 1.919 1.109 -3.179", "Si -0.001 -2.217 -3.179", "Si -1.922 1.109 -3.179", "Si 1.938 1.119 3.184", "Si -0.001 -2.239 3.184", "Si -1.941 1.121 3.184", "Si -0.002 0.001 3.953"], "at_the_reference": ["Al 0.000 0.000 0.000", "Si -0.001 0.000 2.411", "Si 1.972 1.138 -0.814", "Si 0.000 -2.277 -0.814", "Si -1.972 1.139 -0.815", "Si 3.860 0.013 -0.011", "Si 1.941 3.337 -0.011", "Si -1.920 -3.350 -0.012", "Si 1.919 -3.350 -0.012", "Si -3.861 0.014 -0.011", "Si -1.943 3.336 -0.011", "Si 1.919 -1.108 3.163", "Si -0.001 2.217 3.162", "Si -1.921 -1.108 3.162", "Si 1.943 1.123 -3.151", "Si 0.000 -2.244 -3.151", "Si -1.943 1.123 -3.152"]}, "notes_on_the_results": {"doubts": ["In HSE06 a structure had a closed gap at its one k-point."]}, "run_times": ["r²SCAN relaxation of the perfect crystal, in VASP (2 atoms): 40 s on 16 vCPUs (AMD EPYC).", "r²SCAN relaxation of a fault, with single points of it and of the perfect crystal, in VASP (16 atoms): 158 s on 32 vCPUs (AMD EPYC).", "a search of a guest's sites and forms on the learned potential PET-MAD (192 atoms): 83 s on 16 vCPUs (Intel Xeon).", "r²SCAN runs of the wide cell without a guest, in VASP, 2 runs (192 atoms): 1,398 to 3,780 s each on 32 vCPUs (AMD EPYC).", "r²SCAN relaxation and single point of a guest at one site, in VASP, 6 runs (192 atoms): 6,833 to 8,206 s each on 32 vCPUs (AMD EPYC, Intel Xeon).", "HSE06 single points on r²SCAN's structures, in VASP, 3 runs (192 atoms): 642 to 962 s each on 32 vCPUs (AMD EPYC, Intel Xeon).", "PBEsol search for the perfect crystal's volume, in VASP (2 atoms): 10 s on 16 vCPUs (Intel Xeon).", "PBEsol single points on r²SCAN's structures, in VASP, 3 runs (192 atoms): 3,660 to 5,893 s each on 32 vCPUs (AMD EPYC)."]}